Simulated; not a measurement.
{"formula": "Y4Ir7Sn6", "space_group": "Im-3m", "property": "plasma frequency and Fermi velocity", "method": {"name": "r²SCAN", "program": "The DFT code and BoltzTraP2 26.3.1", "known_error": "In our tests on 28 metals, its plasma frequencies missed the measured ones by 13% in the median and were mostly too high, most of all in the magnets Fe and FeSn, at 1.7 and 2.6 times the measured."}, "notes": ["BoltzTraP2 interpolated the bands from 35 irreducible k-points. The sums over the Fermi surface are at 300 K, without spin–orbit coupling. The plasma frequency is Drude's, unscreened. All electrons are taken to have one mean free path λ, which isn't calculated. Correlations that make electrons heavier are left out."], "values": {"plasma_frequency_eV": 2.44, "rms_fermi_velocity_1e5_m_per_s": 3.63, "resistivity_times_mean_free_path_1e-16_ohm_m2": 33.2}, "structure": {"cell": {"a": 8.73}, "sites": [["Y", "8c", 0.25, 0.25, 0.25], ["Ir", "2a", 0, 0, 0], ["Ir", "12d", 0.25, 0, 0.5], ["Sn", "12e", 0.3153, 0, 0]], "relaxed_in": "r²SCAN", "starting_structure": "a guess, made by putting other elements into a known structure and scaling its cell"}, "ground_state": {"method": "r²SCAN", "program": "dft", "energy_above_hull_meV_per_atom": 0, "magnetic_order": "none"}, "notes_on_the_results": {"notes": ["On their own k-mesh, these sums have 0.34 states per eV and atom at the Fermi level."]}, "run_times": {"this_property": ["r²SCAN single point with band energies (17 atoms, 6×6×6 k-mesh, bands at 16 k-points): 9 s on 4 vCPUs (AMD EPYC).", "r²SCAN single point with band energies, 2 runs (17 atoms, 6×6×6 k-mesh): 7 s (bands at 35 k-points) and 53 s (bands at 320 k-points) on 16 vCPUs (Intel Xeon).", "BoltzTraP2, band interpolation and Boltzmann transport, 2 runs (17 atoms): 3 s (6 bands, 16 irreducible k-points) and 3 s (5 bands, 35 irreducible k-points) on 4 vCPUs (AMD EPYC).", "Together these used 17 vCPU-minutes."]}}